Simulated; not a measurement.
{"film": "amorphous In–Ga–Zn oxide (In:Ga:Zn = 5:1:6)", "defect": "one F in place of an O", "series": "F atoms in place of O in amorphous In–Ga–Zn oxide (In:Ga:Zn = 5:1:6), from site to site", "method": "Plane-wave PAW DFT in our DFT code, at the one k-point (¼, ¼, ¼) and at the film's own fixed lattice. r²SCAN found the structures, with the middle of a smooth cutoff at 330 eV in the searches and then at 540 eV. HSE06, DD-PBE0 and HISS are single points at those structures, at 510 eV. DD-PBE0 has 1/ε∞ = 0.256 of exact exchange, by the film's calculated ε∞, and HISS is a double range-separated hybrid. An even number of electrons was relaxed without spin, and then tested for a lower magnetic state in r²SCAN, but not in the hybrids. \"HSE06, relaxed\" is no single point, but has each structure converged again in HSE06. At each charge DFT relaxed starting structures about the site. Where a first round of those gave a form of the wanted sort, with an even number of electrons, a learned potential proposed more. The lowest form of that sort was taken, which needn't be the lowest in the cell. Where hops were searched, it then settled, step by step, into any lower minimum that it reaches with its charge kept, either over less than 0.2 eV or, if that minimum is no hop away, by a way no higher than its lowest hop. The film wasn't annealed about it. At +1 it's the ion F⁻ at the chosen O's site, or within 2.5 Å of it. At −1, r²SCAN searched for a form that traps two further electrons on metals, of which one lies within 4.2 Å of that site or of the ion. Where there is none, or the level (+1/−1) lies over the conduction edge, it's a shallow donor as far as this search shows, and any such trap is at most metastable. Its starts had the ion at or beside its site, so that form and level are for an ion that has had no time to diffuse away. Parting into a neutral vacancy and a distant ion is often lower, and is estimated apart, where both were calculated. That adds the vacancy's formation energy to that of the added ion that is its cell's lowest in r²SCAN, with no interaction or barrier. Charge 0 wasn't searched, since all three traps of one electron that we tested gave it to the band in a larger cell. A hop moves the defect by over 1.5 Å, or changes which anions are bonded to each other. It keeps its charge all the way, and in r²SCAN has a barrier back of at least 0.15 eV. Ways on which the charge leaves for a band weren't aimed at, and don't count. A move of under 2.5 Å counts only if the ion both loses a metal and gains one. Changing places with an O was hardly searched. A hop may only cross the void that it's in, and leaving that can take several times as much, so the lowest doesn't show how mobile it is. Its hops were aimed at places between the film's atoms. Most leave its own site vacant, though an O may move in. Those by way of a second vacancy, which may be far lower, weren't searched. A hop's barrier is r²SCAN's highest saddle over the start, with no zero-point energy or correction for images. Where it has several, those within 0.1 eV of that one were tested too, and some lower ones, as where its prefactor is large. Its rate adds the waiting time over any of them that lengthens the wait by a quarter or more in some method. An untested one may still be the slowest. A rate is along that one way, and counts no time in any minimum but the start. A hop's end may fall further. A single hop may be undone, so these aren't the activation energies of diffusion. Climbing-image nudged elastic bands (NEBs) ran towards the likeliest neighbouring minima. A saddle was sought at each hump, and any that converged was relaxed down both sides, until saddles, or NEBs with no hump, joined the two ends, or a few rounds had run. The lowest hops found are given, with each sort of end in turn. Rates are from harmonic transition-state theory with quantum modes and no thermal expansion, times Skodje and Truhlar's tunnelling factor for a parabolic barrier. A prefactor is one saddle's rate divided by exp(−barrier/kT), so it includes the zero-point energy, which the barrier leaves out. Every method's rate has r²SCAN's prefactor, in which any other mode within 15 cm⁻¹ of zero counts as 15. The modes are the whole cell's, at the lower cutoff. Structures and charges are r²SCAN's. A way that was still unjoined after a few rounds of NEBs was dropped, unless those put it under every joined hop, in which case more were run. In, Ga and Zn count as bonded to O, F or N within 2.65, 2.35 and 2.5 Å, and to Cl within 0.35 more. Two anions are bonded within 2.1 Å, or 2.3 with Cl. A metal's count of O leaves out an added O₂. Its bond to O is broken or made if it passes that length by 0.15 Å on both sides.", "film's_making": "The film is modelled by 7 cubic, periodic and stoichiometric cells of 162 atoms, with no surface and no hydrogen of their own. A learned potential cooled each from a melt, at 10 K/ps from 1,900 to 700 K, at no pressure. 1 more of this film's cells was dropped for beginning to crystallise. r²SCAN relaxed the cells to zero pressure, though a cube keeps a shear stress of about 1 GPa, and aged them: it put a vacancy (neutral, and +2) or a proton at each O, or a hydride beside each metal atom, relaxed, undid that and relaxed again, and kept any form that was over 0.04 eV lower with no O–O or metal–metal bond. A wider search can still find lower ones. A sputtered or ALD film isn't made so, and its structure may differ.", "known_errors": "At 14 sites of seven such defects in two compositions, r²SCAN's search was repeated with about twice the starts and paths. Two, of F and Cl in an O's place, found lower starts and hadn't ended. Of the others' 14 lowest barriers, eight stayed within 0.05 eV, and six fell, by 3 to 23%, so a lower hop is often missed. Converged again in cells four times as large, in r²SCAN at the lower cutoff, 13 barriers moved by 0.06 eV (root mean square; 4% of their mean), and one of them by about 20%. Another, which moves 26 atoms, didn't converge there. At the same structures, 94 r²SCAN barriers, none of them O₂'s, differed in VASP by 0.05 eV (root mean square; 4% of their mean), and the oxide ion's by 9%. Against the RPA at the same structures, 131 barriers of F, Cl, N₂ and the oxide ion differed by 8% in r²SCAN, 4% in HSE06, 5% in DD-PBE0 and 14% in HISS (root mean squares, over their mean of 1.3 eV). These defects' prefactors weren't tested, and nor was the harmonic approximation.", "lab_check": "We know of no measured barrier or rate that is surely this defect's, so these values are unchecked.", "cell": {"atoms": "In30 Ga6 Zn36 O90", "side_Å": 12.75, "film's_density_g/cm³": 6.14}, "site": "cell 6, site 120 (In2Zn2), an O that was chosen at random, apart from its cell's others", "charges": [{"charge": "+1", "start": {"it_is": "a fluoride ion", "its_anions": [{"atom": "F", "its_metals_(and_how_many_O_each_has)": "Zn at 2.06 Å (3 O), In at 2.12 Å (5 O), In at 2.35 Å (5 O)", "Bader_charge_e": -0.79}]}, "search": "18 relaxations at neighbouring places, 16 NEBs and 16 saddles, some of which may be the same", "hops": [{"hop": "F moves to another place", "its_move_Å": 4.78, "its_metals": {"kept": "none", "lost": "In2Zn", "gained": "InGa"}, "from_its_site_at_the_start_and_the_end_Å": [0.2, 4.7], "an_O_ends_within_1_Å_of_where_it_was": false, "saddles_on_the_way": 2, "film's_change": {"furthest_move": "F by 4.78 Å", "move_over_0.5_Å": "1 F and 1 O", "bonds_made": "1 In–O and 1 Zn–O"}, "saddle": {"its_unstable_mode_moves_most": "O", "its_anions": [{"atom": "F", "its_metals_(and_how_many_O_each_has)": "Zn at 2.04 Å (4 O), In at 2.15 Å (4 O)", "Bader_charge_e": -0.78}], "moving_O's_metals": "In at 2.05 Å (6 O), In at 2.07 Å (5 O), In at 2.15 Å (5 O)", "atoms_within_3.5_Å_of_the_moving_O_xyz": "O 0.00 0.00 0.00; In 0.84 -0.38 -1.83; In -0.25 -0.78 1.90; In 0.72 1.98 0.41; F -1.95 -0.94 -1.21; O 0.69 1.04 2.28; O -1.34 2.42 0.18; In -2.71 0.78 -0.18; O 1.55 1.82 -1.56; O 2.83 -0.70 -0.87; O 1.42 -2.04 1.88; Ga 2.77 -1.55 0.71; O -2.06 -1.87 1.79; O -0.51 0.23 -3.43", "imaginary_wavenumber_cm⁻¹": 74}, "end": {"it_is": "a fluoride ion", "its_anions": [{"atom": "F", "its_metals_(and_how_many_O_each_has)": "Ga at 2.04 Å (4 O), In at 2.40 Å (5 O)", "Bader_charge_e": -0.82}]}, "end_over_the_start_eV": {"r²SCAN": 2.18, "HSE06": 2.29, "DD-PBE0": 2.31, "HISS": 2.52, "HSE06, relaxed": 2.29}, "barrier_eV": {"r²SCAN": 2.6, "HSE06": 2.7, "DD-PBE0": 2.71, "HISS": 2.87, "HSE06, relaxed": 2.71}, "barrier's_range_across_methods": {"eV": 0.26, "percent_of_their_mean": 10}, "zero-point_change_eV": 0.01, "rates": {"100 °C": {"prefactor_THz": 1.6, "log10_of_the_rate_per_second": {"r²SCAN": -23.0, "HSE06": -24.3, "DD-PBE0": -24.4, "HISS": -26.5, "HSE06, relaxed": -24.3}, "range_in_decades": 3.6}, "250 °C": {"prefactor_THz": 1.8, "log10_of_the_rate_per_second": {"r²SCAN": -12.8, "HSE06": -13.8, "DD-PBE0": -13.9, "HISS": -15.4, "HSE06, relaxed": -13.8}, "range_in_decades": 2.5}, "400 °C": {"prefactor_THz": 1.8, "log10_of_the_rate_per_second": {"r²SCAN": -7.2, "HSE06": -8.0, "DD-PBE0": -8.1, "HISS": -9.2, "HSE06, relaxed": -8.0}, "range_in_decades": 2.0}}}], "barriers_of_the_other_hops_that_were_found,_in_r²SCAN_at_the_lower_cutoff_eV": [2.62, 2.69, 2.79, 3.17, 3.19, 3.22]}], "note_on_the_runs": "A run of rough relaxations has up to four, with the time of all and the steps of the longest.", "run_times": ["rough r²SCAN relaxations of a search, in our DFT code, 5 runs (162 atoms): 345 to 1,460 s each on 4 vCPUs (AMD EPYC, Intel Xeon).", "rough r²SCAN bands, with their saddles and descents, in our DFT code, 16 runs (162 atoms): 764 to 7,924 s each on 4 vCPUs (AMD EPYC, Intel Xeon).", "r²SCAN saddle search and single point, in our DFT code (162 atoms): 279 s on 8 vCPUs (AMD EPYC).", "single points in HSE06, DD-PBE0, HISS, with the search for lower states, in our DFT code, 2 runs (162 atoms): 38 to 41 s each on one H100.", "HSE06 saddle search and single point, in our DFT code (162 atoms): 28 s on one H100.", "r²SCAN relaxation and single point, in our DFT code (162 atoms): 231 s on 8 vCPUs (Intel Xeon).", "HSE06 relaxation and single point, in our DFT code (162 atoms): 26 s on one H100.", "the whole cell's rough r²SCAN force constants, by finite differences, in our DFT code, 2 runs (162 atoms): 210 to 223 s each on one H100."]}